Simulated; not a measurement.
{"material": "amorphous Al₃₂Mg₂₉Si₂₃Sc₁₆ oxide", "family": "silicate, aluminate and oxynitride glasses", "design": {"Al": 32, "Mg": 29, "Sr": 0, "La": 0, "Y": 0, "Sc": 16, "Ta": 0, "Ti": 0, "nitrogen": 0}, "nominal_atomic_percent": {"Al": 12.96, "Mg": 11.74, "Si": 9.31, "Sc": 6.48, "O": 59.51}, "method": "One small cell of this glass, which a learned potential quenched from the melt. r²SCAN in the DFT code relaxed the atoms without spin, in a cell whose volume the potential had set, and HSE06 was run on the result. A gap lies between a cell's highest filled and lowest empty levels at Γ, so tail and defect states count. The formation energy is from the elements' crystals and O₂ and N₂ molecules, with no correction. The quench is many orders of magnitude faster than any real melt's, and the glass has no hydrogen or pores, so a deposited film may be denser or lighter. This composition may crystallise or unmix when it is really melted.", "check_against_measurements": "None of these values has been checked against measurements.", "atoms_in_the_cell": {"Al": 11, "Mg": 9, "O": 47, "Sc": 5, "Si": 7}, "shows_crystalline_order": false, "formation_energy_ev_per_atom": -3.12, "r2scan_gap_ev": 3.774, "hse06_gap_ev": 4.923, "relaxation": {"converged": true, "steps": 5, "energy_change_ev": -0.069, "largest_force_left_ev_per_angstrom": 0.054}, "structure_from_the_learned_potential": {"cubic_cell_side_angstrom": 9.861, "positions_angstrom": {"Al": [[7.709, 1.846, 1.033], [3.544, 7.325, 0.664], [9.454, 0.109, 3.213], [3.344, 4.374, 2.089], [5.395, 2.12, 2.31], [3.241, 2.568, 9.34], [0.515, 0.675, 6.227], [2.627, 0.484, 1.822], [5.647, 2.906, 7.254], [0.673, 4.798, 5.943], [7.273, 8.309, 6.929]], "Mg": [[3.861, 7.604, 3.348], [2.416, 5.485, 8.509], [7.918, 2.316, 4.812], [0.41, 7.573, 8.241], [6.408, 9.069, 1.598], [3.02, 9.222, 6.36], [7.849, 5.405, 7.345], [4.699, 0.165, 9.289], [8.577, 4.88, 3.398]], "O": [[0.13, 8.31, 3.359], [7.311, 9.586, 8.146], [1.831, 3.582, 2.342], [4.146, 8.505, 7.828], [1.213, 6.101, 7.035], [9.512, 2.647, 0.927], [9.245, 0.673, 4.879], [4.88, 8.434, 0.569], [9.749, 5.722, 4.686], [4.629, 5.821, 4.651], [4.499, 2.011, 8.214], [6.253, 1.404, 3.855], [4.427, 6.142, 9.35], [4.102, 3.63, 0.667], [7.784, 2.149, 9.14], [1.899, 3.587, 8.797], [9.309, 3.036, 3.487], [3.357, 6.124, 2.05], [3.765, 1.391, 2.8], [5.93, 1.032, 0.956], [2.361, 4.534, 5.288], [8.724, 7.346, 6.824], [6.742, 3.248, 1.659], [4.617, 3.713, 3.233], [9.497, 1.299, 7.61], [9.23, 7.622, 0.187], [6.992, 6.134, 0.892], [1.064, 8.924, 6.738], [2.652, 7.358, 4.986], [8.844, 5.147, 9.123], [6.85, 9.089, 5.46], [6.281, 4.301, 8.073], [6.994, 4.36, 4.519], [9.299, 3.916, 6.801], [1.021, 1.078, 2.524], [4.866, 3.37, 5.722], [4.388, 0.285, 5.291], [7.04, 1.948, 6.659], [6.282, 6.956, 7.482], [9.462, 5.724, 1.838], [5.476, 8.716, 3.315], [1.948, 7.044, 9.695], [3.828, 5.976, 7.043], [2.052, 1.35, 5.825], [2.598, 8.576, 1.973], [8.204, 0.375, 2.003], [2.88, 0.996, 0.176]], "Sc": [[9.732, 3.269, 8.724], [5.955, 4.567, 0.149], [3.463, 2.067, 4.752], [0.861, 7.361, 1.67], [0.344, 7.528, 5.309]], "Si": [[0.505, 2.689, 2.313], [7.877, 1.194, 7.849], [5.403, 4.376, 4.535], [3.201, 5.912, 5.542], [5.778, 9.79, 4.503], [8.561, 6.152, 0.524], [4.754, 7.004, 7.978]]}}, "structure_relaxed_by_dft": {"cubic_cell_side_angstrom": 9.861, "positions_angstrom": {"Al": [[7.712, 1.829, 1.028], [3.542, 7.337, 0.661], [9.453, 0.106, 3.212], [3.346, 4.361, 2.087], [5.413, 2.104, 2.302], [3.24, 2.571, 9.344], [0.517, 0.688, 6.201], [2.621, 0.474, 1.819], [5.659, 2.895, 7.267], [0.677, 4.821, 5.967], [7.27, 8.311, 6.937]], "Mg": [[3.856, 7.603, 3.348], [2.42, 5.506, 8.502], [7.898, 2.286, 4.792], [0.429, 7.602, 8.221], [6.389, 9.062, 1.601], [3.013, 9.207, 6.352], [7.859, 5.414, 7.358], [4.713, 0.181, 9.296], [8.585, 4.87, 3.399]], "O": [[0.122, 8.305, 3.366], [7.333, 9.589, 8.144], [1.822, 3.596, 2.33], [4.142, 8.505, 7.811], [1.206, 6.136, 7.04], [9.518, 2.644, 0.936], [9.233, 0.682, 4.869], [4.866, 8.45, 0.563], [9.751, 5.721, 4.693], [4.642, 5.805, 4.654], [4.509, 2.005, 8.229], [6.256, 1.389, 3.854], [4.403, 6.152, 9.343], [4.117, 3.626, 0.668], [7.783, 2.16, 9.134], [1.901, 3.596, 8.792], [9.315, 3.037, 3.502], [3.39, 6.114, 2.046], [3.774, 1.373, 2.791], [5.945, 1.024, 0.956], [2.352, 4.556, 5.3], [8.72, 7.345, 6.824], [6.757, 3.25, 1.658], [4.611, 3.685, 3.246], [9.509, 1.317, 7.595], [9.234, 7.595, 0.159], [6.978, 6.158, 0.891], [1.063, 8.938, 6.713], [2.67, 7.365, 4.985], [8.801, 5.119, 9.15], [6.835, 9.084, 5.468], [6.28, 4.296, 8.086], [6.995, 4.345, 4.513], [9.307, 3.945, 6.828], [1.023, 1.079, 2.54], [4.873, 3.353, 5.731], [4.384, 0.27, 5.288], [7.05, 1.945, 6.656], [6.288, 6.96, 7.51], [9.436, 5.739, 1.84], [5.468, 8.713, 3.315], [1.938, 7.066, 9.703], [3.823, 5.987, 7.042], [2.055, 1.362, 5.791], [2.58, 8.565, 1.975], [8.209, 0.36, 2.001], [2.875, 1.003, 0.178]], "Sc": [[9.729, 3.276, 8.742], [5.964, 4.576, 0.167], [3.495, 2.034, 4.733], [0.83, 7.372, 1.647], [0.33, 7.524, 5.308]], "Si": [[0.502, 2.685, 2.325], [7.893, 1.2, 7.848], [5.406, 4.355, 4.54], [3.211, 5.919, 5.539], [5.774, 9.78, 4.497], [8.543, 6.146, 0.527], [4.749, 7.012, 7.974]]}}, "run_times": ["a learned potential's quench at 7 K/ps in LAMMPS, 4 melts to a run, 4 runs (400 to 403 atoms): 5,198 to 5,277 s each on 4 vCPUs (AMD EPYC).", "a learned potential's quench of 6 small cells in LAMMPS (79 atoms): 226 s on 4 vCPUs (AMD EPYC).", "r²SCAN relaxation, 6 runs (79 to 84 atoms): 14 to 38 s each on 16 vCPUs (AMD EPYC).", "r²SCAN single point, 6 runs (79 to 84 atoms): 8 to 24 s each on 16 vCPUs (AMD EPYC, Intel Xeon).", "HSE06 single point, 6 runs (79 to 84 atoms): 30 to 86 s each on 16 vCPUs (AMD EPYC, Intel Xeon)."]}